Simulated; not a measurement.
{"material": "P2₁/c ZrO₂(11-1) on F-43m CdTe(100)", "family": "junctions of semiconductors and insulators", "design": {"substrate": "CdTe", "film": "ZrO2", "fit": 1}, "method": "One abrupt interface between two stoichiometric slabs in vacuum, at 0 K, with the film strained to the substrate. Indices are on the axes of each space group's standard setting. Each crystal was relaxed beforehand in r²SCAN+rVV10 in VASP. The learned potential PET-MAD ranked its faces and endings, and with D3 chose the arrangement, and but for magnetic metals and some other magnets set the film's thinning and inner displacements and each slab's far face, which DFT holds as they are. r²SCAN+rVV10 in our DFT code (PAW, 480 eV, dipole correction) relaxed up to 6 Å on each side of the interface, and the same atoms of each slab alone, for up to three pairs of endings. The values are those of the pair with the highest work of separation less the cost of its two cuts, which is the potential's less what the bare slabs gain in DFT. Band edges are those of the unstrained bulk crystals in HSE06, plus any spin–orbit shift from r²SCAN in VASP, lined up by the atoms' potentials in each slab's middle, and followed to the interface along any field there.", "check_against_measurements": {"summary": "The valence offsets were compared with published measurements on 103 pairs, whatever face was measured, and the conduction offsets on 40, many of them derived from measured gaps. They were 0.91 and 0.93 eV off (root mean square). Half of the valence offsets were within 0.38 eV, but 19 missed by over 1 eV, and the worst by 3.9 eV. Sorted afterwards, those with a face that is said to be made neutral by a partly filled plane, or with a warning of a field, did no better than predicting no change, and those with a gap of over 6 eV were about 1.2 eV off. The work and the dipole are unchecked. About a fifth of the library was added after this comparison: most of its magnets, ordered alloys and semimetals, every crystal of over 24 atoms, and those with Pr, Nd or a noble gas.", "properties": {"valence offset": {"bar": "missed, with a mean error in a change of 0.92 eV, against a bar of 0.35 and 1.76 for predicting no change", "least_change_taken_as_resolved": "0.95 eV"}, "conduction offset": {"bar": "missed, with a mean error in a change of 0.70 eV, against a bar of 0.35 and 1.42 for predicting no change", "least_change_taken_as_resolved": "0.95 eV"}}}, "known_limit": "Our DFT code often warns that a k-mesh, which is shifted off Γ, lacks the crystal's symmetry. For 107 bulk crystals with that warning, the HSE06 gaps were within 0.1 eV of VASP's. Its effect on the slabs is untested.", "warnings": ["Nothing tests how far the two crystals would react in time, or whether this interface could be grown. Other faces, endings or oxygen contents can give very different values."], "caution": "Some of these results are doubtful; see the notes after them.", "substrate": {"formula": "CdTe", "space_group": "F-43m", "lattice_lengths_A": [6.527, 6.527, 6.527], "face": "(100)", "cells_in_the_ending": 2, "outer_planes_before_relaxing": "Cd, Te₂ at 1.6 Å", "on_the_relaxed_bare_face": "each element's outermost atom lies at a depth of 0.0 Å for Cd and 0.0 Å for Te", "hse06_gap_eV": 1.29, "r2scan_rvv10_gap_without_spin_orbit_coupling_eV": 1.17, "spin_orbit_coupling_included": true, "bare_ionisation_energy_eV": 5.3, "bare_electron_affinity_eV": 4.01}, "film": {"formula": "ZrO2", "space_group": "P2_1/c", "lattice_lengths_A": [5.141, 5.22, 5.318], "face": "(11-1)", "cells_in_the_ending": 1, "outer_planes_before_relaxing": "O, O₂ at 0.5 Å, Zr₂O at 1.0 Å, Zr₂O at 1.4 Å", "on_the_relaxed_bare_face": "each element's outermost atom lies at a depth of 0.0 Å for O and 0.9 Å for Zr", "note": "The lattice lengths are the unstrained crystal's, and the bare levels the strained film's.", "hse06_gap_eV": 5.2, "r2scan_rvv10_gap_without_spin_orbit_coupling_eV": 4.13, "spin_orbit_coupling_included": true, "bare_ionisation_energy_eV": 7.97, "bare_electron_affinity_eV": 2.76}, "fit": "2 cells of ZrO₂(11-1) on 4 of CdTe(100), with [101] along [001], in 85.2 Å² and 200 atoms; the film is strained by −0.3% and −3.9% in the plane and +2.0% along its normal", "values": {"valence_offset_eV": -3.28, "conduction_offset_eV": 0.63, "work_of_separation_J_per_m2": 0.45, "shortest_distance_across_A": 2.37, "interface_dipole_eV": -0.62, "alignment": "straddling (type I), with the lower conduction edge in CdTe and the higher valence edge in CdTe"}, "standard_errors": {}, "definitions": {"valence_offset_eV": "The film's valence edge less the substrate's.", "conduction_offset_eV": "The film's conduction edge less the substrate's.", "work_of_separation_J_per_m2": "The energy to part the interface into two relaxed slabs, with the film still strained.", "shortest_distance_across_A": "The shortest distance between an atom of the substrate and one of the film.", "interface_dipole_eV": "How far joining raises the film's levels against the substrate's, from where a common vacuum level puts them."}, "search": ["the learned potential PET-MAD, with D3's dispersion, relaxed 32 placings of 2 pairs of endings, and has a work of separation of 0.45 J/m² for this one", "CdTe(100) is made neutral by a partly filled outer plane, and ends, before relaxing and in 2 cells of its face, in Cd, Te₂ at 1.6 Å", "ZrO₂ ends, before relaxing and in one cell of its face, in O, O₂ at 0.5 Å, Zr₂O at 1.0 Å, Zr₂O at 1.4 Å"], "other_endings": ["in the same DFT with CdTe ending in Te, Cd₂ at 1.6 Å, which ranks 0.37 J/m² behind: valence offset −1.93 eV, conduction offset +1.98 eV, dipole −0.21 eV and work of separation 0.33 J/m², with a bare ionisation energy of 6.25 eV for CdTe and O–Cd nearest across (its joined cell's furthest atom, of Cd, moved 1.49 Å; less sure, for a rearranged joined cell)"], "bonding": "shortest distance across 2.37 Å (O–Cd, the film's atom first); contacts within 1.17 times their covalent radii and 0.7 Å of both atoms' shortest: O–Cd 3.5 per nm² at 2.37–2.45 Å, Zr–Te 2.3 per nm² at 3.32–3.52 Å", "structure": {"cell_A": [[4.615, 4.615, 0.0], [-9.23, 9.23, 0.0], [0.0, 0.0, 53.76]], "symbols": "Cd Te Te Cd Cd Te Te Cd Cd Te Te Cd Cd Te Te Cd Cd Te Te Cd Cd Te Te Cd Cd Te Te Cd Cd Te Te Cd Cd Te Te Cd Cd Te Te Cd Cd Te Te Cd Cd Te Te Cd Cd Te Te Cd Cd Te Te Cd O O O Zr O Zr Zr O Zr O O O O O O Zr O Zr Zr O Zr O O O O O O Zr O Zr Zr O Zr O O O O O O Zr O Zr Zr O Zr O O O O O O Zr O Zr Zr O Zr O O O O O O Zr O Zr Zr O Zr O O O O O O Zr O Zr Zr O Zr O O O O O O Zr O Zr Zr O Zr O O O O O O Zr O Zr Zr O Zr O O O O O O Zr O Zr Zr O Zr O O O O O O Zr O Zr Zr O Zr O O O O O O Zr O Zr Zr O Zr O O O", "substrate_atoms": 56, "positions_from_the_learned_potential_A": [[-6.93, 11.53, 6.5], [-0.32, 2.31, 6.54], [0.32, 6.92, 6.53], [-4.61, 4.62, 8.21], [0.0, 4.62, 8.22], [2.31, 4.6, 9.86], [-2.31, 4.63, 9.86], [-2.31, 6.92, 11.49], [-2.31, 2.31, 11.49], [0.0, 2.31, 13.12], [-0.0, 6.92, 13.12], [-9.23, 9.23, 14.75], [0.0, 4.62, 14.75], [2.31, 4.62, 16.38], [-2.31, 4.62, 16.38], [-2.31, 6.92, 18.02], [-2.31, 2.31, 18.02], [-0.0, 2.31, 19.65], [-0.0, 6.92, 19.65], [-9.23, 9.23, 21.28], [0.0, 4.62, 21.28], [2.31, 4.58, 22.91], [-2.28, 4.66, 22.84], [2.25, 2.26, 24.57], [-2.2, 2.33, 24.46], [-0.01, 2.31, 26.3], [0.01, 7.56, 25.77], [0.17, 5.01, 26.53], [-2.31, 6.92, 6.5], [-4.94, 6.93, 6.54], [-4.3, 11.54, 6.53], [0.0, 0.0, 8.21], [-4.62, 9.23, 8.22], [-2.31, 9.22, 9.86], [-6.92, 9.25, 9.86], [-6.92, 11.54, 11.49], [-6.92, 6.92, 11.49], [-4.62, 6.92, 13.12], [-4.62, 11.54, 13.12], [-4.62, 4.62, 14.75], [-4.62, 9.23, 14.75], [-2.31, 9.23, 16.38], [-6.92, 9.23, 16.38], [-6.92, 11.54, 18.02], [-6.92, 6.92, 18.02], [-4.62, 6.92, 19.65], [-4.62, 11.54, 19.65], [-4.62, 4.62, 21.28], [-4.62, 9.23, 21.28], [-2.34, 9.25, 22.85], [-6.93, 9.17, 22.95], [-2.42, 6.95, 24.51], [-2.33, 11.43, 24.65], [-4.62, 6.58, 26.25], [-4.67, 11.71, 26.23], [-5.27, 9.11, 26.94], [-5.95, 10.88, 47.26], [-8.61, 9.48, 46.84], [-3.06, 10.51, 46.75], [-4.68, 12.08, 46.38], [2.87, 4.21, 46.45], [-3.19, 8.43, 46.08], [-5.98, 6.65, 45.78], [-5.25, 8.63, 45.94], [-6.86, 9.93, 45.76], [0.98, 2.32, 45.27], [-7.53, 7.91, 45.07], [-5.47, 11.29, 44.71], [-3.14, 7.96, 44.09], [-5.59, 6.63, 43.69], [-7.17, 9.91, 43.47], [-1.67, 9.24, 43.14], [-3.31, 10.52, 43.06], [-7.21, 7.89, 42.88], [-5.32, 10.74, 42.71], [-4.59, 12.72, 42.48], [-3.92, 7.03, 42.41], [-5.32, 8.71, 42.1], [2.3, 2.73, 41.89], [-2.51, 8.34, 41.51], [-7.06, 7.41, 40.84], [-4.95, 10.71, 40.46], [-4.24, 7.03, 40.24], [-5.64, 8.71, 39.92], [-7.28, 9.96, 39.82], [2.69, 2.7, 39.63], [-0.05, 0.96, 39.49], [-1.63, 9.85, 39.3], [-3.26, 11.1, 39.19], [-4.67, 12.78, 38.88], [-3.96, 9.1, 38.66], [-6.45, 7.79, 38.28], [-6.4, 11.47, 37.61], [0.34, 0.93, 37.23], [-3.57, 11.1, 37.01], [-4.97, 12.78, 36.69], [-4.3, 7.11, 36.59], [-3.57, 9.07, 36.4], [-6.31, 7.33, 36.26], [-5.57, 9.3, 36.08], [-7.21, 10.55, 35.97], [-1.69, 9.92, 35.65], [-7.9, 8.55, 35.43], [-5.79, 11.85, 35.05], [-3.42, 8.61, 34.38], [-5.93, 7.28, 33.99], [-7.53, 10.55, 33.78], [-2.0, 9.91, 33.49], [-3.64, 11.15, 33.35], [-7.55, 8.51, 33.17], [-5.64, 11.37, 33.04], [-4.93, 13.35, 32.85], [-4.25, 7.69, 32.76], [-5.69, 9.35, 32.43], [1.98, 3.39, 32.2], [-2.77, 8.94, 31.81], [-7.47, 8.08, 31.1], [-5.3, 11.34, 30.8], [-4.62, 7.72, 30.62], [-6.01, 9.37, 30.21], [-7.59, 10.66, 29.86], [2.36, 3.39, 30.13], [-2.74, 8.54, 29.84], [-1.95, 10.49, 29.53], [-3.59, 11.85, 29.38], [4.06, 4.18, 29.19], [-4.27, 9.74, 29.03], [-6.81, 8.44, 28.56], [-3.65, 3.96, 47.26], [-1.69, 7.17, 46.84], [-0.76, 3.59, 46.75], [-2.37, 5.15, 46.38], [-4.06, 6.51, 46.45], [-0.88, 1.5, 46.08], [0.94, 4.34, 45.78], [1.68, 6.33, 45.94], [0.06, 7.63, 45.76], [-1.33, 9.24, 45.27], [-0.61, 5.6, 45.07], [-3.16, 4.37, 44.71], [-0.83, 1.04, 44.09], [1.33, 4.33, 43.69], [-0.25, 7.6, 43.47], [0.63, 2.32, 43.14], [-1.0, 3.6, 43.06], [-0.29, 5.59, 42.88], [-3.01, 3.82, 42.71], [-2.28, 5.8, 42.48], [3.0, 4.72, 42.41], [1.6, 6.4, 42.1], [-4.62, 5.04, 41.89], [-0.2, 1.41, 41.51], [-0.14, 5.1, 40.84], [-2.64, 3.79, 40.46], [2.68, 4.72, 40.24], [1.28, 6.4, 39.92], [-0.36, 7.66, 39.82], [-4.24, 5.0, 39.63], [-2.36, 7.88, 39.49], [0.68, 2.92, 39.3], [-0.96, 4.18, 39.19], [-2.36, 5.86, 38.88], [-1.65, 2.18, 38.66], [0.47, 5.48, 38.28], [-4.09, 4.55, 37.61], [-1.97, 7.85, 37.23], [-1.26, 4.17, 37.01], [-2.67, 5.85, 36.69], [2.62, 4.8, 36.59], [-1.26, 2.15, 36.4], [0.61, 5.03, 36.26], [1.35, 6.99, 36.08], [-0.29, 8.24, 35.97], [0.61, 3.0, 35.65], [-0.98, 6.24, 35.43], [-3.48, 4.93, 35.05], [-1.11, 1.69, 34.38], [1.0, 4.97, 34.0], [-0.61, 8.25, 33.78], [0.3, 2.99, 33.48], [-1.34, 4.22, 33.38], [-0.62, 6.21, 33.23], [-3.34, 4.45, 33.03], [-2.63, 6.42, 32.87], [2.67, 5.41, 32.75], [1.24, 7.04, 32.43], [-4.97, 5.69, 32.17], [-0.47, 2.03, 31.79], [-0.52, 5.75, 31.2], [-3.07, 4.43, 30.85], [2.3, 5.43, 30.61], [0.9, 7.04, 30.16], [-0.67, 8.35, 29.8], [-4.59, 5.71, 30.06], [-0.44, 1.63, 29.77], [0.39, 3.56, 29.61], [-1.31, 4.86, 29.62], [-2.8, 6.46, 29.23], [-1.98, 2.9, 29.09], [0.04, 5.97, 28.65]], "relaxed_positions_A": [[-6.93, 11.53, 6.5], [-0.32, 2.31, 6.54], [0.32, 6.92, 6.53], [-4.61, 4.62, 8.21], [0.0, 4.62, 8.22], [2.31, 4.6, 9.86], [-2.31, 4.63, 9.86], [-2.31, 6.92, 11.49], [-2.31, 2.31, 11.49], [0.0, 2.31, 13.12], [0.0, 6.92, 13.12], [-9.23, 9.23, 14.75], [0.0, 4.62, 14.75], [2.31, 4.62, 16.38], [-2.31, 4.62, 16.38], [-2.31, 6.92, 18.02], [-2.31, 2.31, 18.02], [0.0, 2.31, 19.65], [0.0, 6.92, 19.65], [-9.23, 9.23, 21.28], [0.0, 4.62, 21.28], [2.31, 4.61, 22.93], [-2.28, 4.68, 22.86], [2.24, 2.28, 24.53], [-2.24, 2.37, 24.47], [0.0, 2.25, 26.32], [0.01, 7.54, 25.88], [0.21, 4.96, 26.51], [-2.31, 6.92, 6.5], [-4.94, 6.93, 6.54], [-4.3, 11.54, 6.53], [0.0, 0.0, 8.21], [-4.62, 9.23, 8.22], [-2.31, 9.22, 9.86], [-6.92, 9.25, 9.86], [-6.92, 11.54, 11.49], [-6.92, 6.92, 11.49], [-4.62, 6.92, 13.12], [-4.62, 11.54, 13.12], [-4.62, 4.62, 14.75], [-4.62, 9.23, 14.75], [-2.31, 9.23, 16.38], [-6.92, 9.23, 16.38], [-6.92, 11.54, 18.02], [-6.92, 6.92, 18.02], [-4.62, 6.92, 19.65], [-4.62, 11.54, 19.65], [-4.62, 4.62, 21.28], [-4.62, 9.23, 21.28], [-2.35, 9.26, 22.87], [-6.92, 9.17, 22.96], [-2.41, 6.97, 24.52], [-2.34, 11.44, 24.64], [-4.62, 6.58, 26.28], [-4.7, 11.72, 26.25], [-5.29, 9.12, 26.9], [-5.95, 10.86, 47.26], [-8.61, 9.46, 46.84], [-3.06, 10.49, 46.75], [-4.67, 12.06, 46.38], [2.87, 4.19, 46.45], [-3.19, 8.41, 46.08], [-5.98, 6.63, 45.78], [-5.24, 8.62, 45.94], [-6.86, 9.91, 45.76], [0.98, 2.3, 45.27], [-7.53, 7.89, 45.07], [-5.46, 11.27, 44.71], [-3.13, 7.94, 44.09], [-5.59, 6.62, 43.69], [-7.17, 9.89, 43.47], [-1.67, 9.22, 43.14], [-3.31, 10.5, 43.06], [-7.21, 7.88, 42.88], [-5.31, 10.72, 42.71], [-4.59, 12.7, 42.48], [-3.92, 7.01, 42.41], [-5.32, 8.69, 42.1], [2.31, 2.71, 41.89], [-2.5, 8.32, 41.51], [-7.06, 7.39, 40.84], [-4.94, 10.69, 40.46], [-4.23, 7.01, 40.24], [-5.64, 8.69, 39.92], [-7.27, 9.95, 39.82], [2.69, 2.68, 39.63], [-0.05, 0.94, 39.49], [-1.62, 9.83, 39.3], [-3.26, 11.08, 39.19], [-4.66, 12.76, 38.88], [-3.95, 9.08, 38.66], [-6.45, 7.77, 38.28], [-6.39, 11.45, 37.61], [0.34, 0.91, 37.23], [-3.57, 11.08, 37.01], [-4.97, 12.76, 36.69], [-4.3, 7.09, 36.59], [-3.56, 9.05, 36.4], [-6.3, 7.32, 36.26], [-5.57, 9.28, 36.08], [-7.2, 10.53, 35.97], [-1.69, 9.9, 35.65], [-7.9, 8.53, 35.43], [-5.78, 11.83, 35.05], [-3.42, 8.59, 34.38], [-5.92, 7.26, 34.0], [-7.52, 10.53, 33.78], [-2.0, 9.89, 33.48], [-3.64, 11.13, 33.36], [-7.54, 8.49, 33.15], [-5.63, 11.35, 33.02], [-4.92, 13.33, 32.85], [-4.25, 7.67, 32.75], [-5.67, 9.32, 32.43], [1.99, 3.37, 32.2], [-2.77, 8.94, 31.81], [-7.44, 8.03, 31.11], [-5.29, 11.32, 30.81], [-4.6, 7.69, 30.61], [-6.0, 9.34, 30.2], [-7.59, 10.64, 29.9], [2.36, 3.36, 30.11], [-2.73, 8.51, 29.82], [-1.94, 10.46, 29.51], [-3.58, 11.82, 29.38], [4.08, 4.15, 29.22], [-4.26, 9.73, 29.04], [-6.81, 8.43, 28.58], [-3.64, 3.94, 47.26], [-1.68, 7.15, 46.84], [-0.75, 3.57, 46.75], [-2.36, 5.14, 46.38], [-4.05, 6.49, 46.45], [-0.88, 1.48, 46.08], [0.95, 4.32, 45.78], [1.68, 6.31, 45.94], [0.07, 7.61, 45.76], [-1.32, 9.22, 45.27], [-0.6, 5.58, 45.07], [-3.15, 4.35, 44.71], [-0.82, 1.02, 44.09], [1.34, 4.31, 43.69], [-0.24, 7.58, 43.47], [0.64, 2.3, 43.14], [-1.0, 3.58, 43.06], [-0.29, 5.57, 42.88], [-3.0, 3.8, 42.71], [-2.28, 5.78, 42.48], [3.01, 4.7, 42.41], [1.61, 6.38, 42.1], [-4.62, 5.02, 41.89], [-0.19, 1.4, 41.51], [-0.14, 5.08, 40.84], [-2.63, 3.77, 40.46], [2.69, 4.71, 40.24], [1.29, 6.39, 39.92], [-0.35, 7.64, 39.82], [-4.23, 4.98, 39.63], [-2.36, 7.87, 39.49], [0.69, 2.9, 39.3], [-0.95, 4.16, 39.19], [-2.35, 5.84, 38.88], [-1.64, 2.16, 38.66], [0.47, 5.46, 38.28], [-4.08, 4.53, 37.61], [-1.97, 7.83, 37.23], [-1.26, 4.16, 37.01], [-2.66, 5.84, 36.69], [2.63, 4.78, 36.59], [-1.25, 2.13, 36.4], [0.62, 5.01, 36.26], [1.35, 6.97, 36.08], [-0.28, 8.22, 35.97], [0.62, 2.98, 35.65], [-0.97, 6.23, 35.43], [-3.47, 4.91, 35.05], [-1.11, 1.67, 34.38], [1.01, 4.95, 34.01], [-0.61, 8.23, 33.79], [0.3, 2.97, 33.47], [-1.34, 4.2, 33.39], [-0.61, 6.19, 33.22], [-3.34, 4.43, 33.02], [-2.62, 6.41, 32.87], [2.68, 5.39, 32.74], [1.25, 7.02, 32.44], [-4.96, 5.68, 32.17], [-0.47, 2.03, 31.8], [-0.49, 5.7, 31.22], [-3.06, 4.41, 30.86], [2.32, 5.4, 30.61], [0.91, 7.0, 30.16], [-0.67, 8.32, 29.87], [-4.58, 5.69, 30.03], [-0.43, 1.6, 29.76], [0.4, 3.53, 29.6], [-1.31, 4.83, 29.61], [-2.78, 6.43, 29.24], [-1.98, 2.87, 29.09], [0.06, 5.95, 28.68]], "largest_force_eV_per_A": 0.023}, "notes_on_the_results": {"warnings": ["CdTe's bare levels, and so the dipole, are those of its partly filled plane, and may be far from a real surface's. So may the line-up, where the crystals hardly bond.", "The joined cell has rearranged, moving an atom of Cd in CdTe by 1.4 Å, and another search could end elsewhere.", "Alone, the slab of CdTe has rearranged, moving an atom of Cd by 1.6 Å, much as in the joined cell. Its bare levels are that slab's, and the work is measured against it."]}, "run_times": ["structure search with the learned potential PET-MAD and D3 (200 atoms): 373 s on 16 vCPUs (Intel Xeon).", "r²SCAN+rVV10 potentials and edges of a bulk crystal in our DFT code, 2 runs (2 to 12 atoms): 4 to 6 s each on 16 vCPUs (AMD EPYC).", "HSE06 band edges of a bulk crystal in our DFT code, 2 runs (2 to 12 atoms): 7 to 9 s each on 16 vCPUs (AMD EPYC).", "r²SCAN+rVV10 relaxation of a slab in our DFT code, 5 runs (56 to 200 atoms): 69 to 2,157 s each on 16 vCPUs (AMD EPYC).", "r²SCAN+rVV10 single point of a slab in our DFT code, 5 runs (56 to 200 atoms): 62 to 479 s each on 16 vCPUs (AMD EPYC, Intel Xeon)."]}